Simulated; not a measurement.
{"reaction": "Pt(CH3)3Cp + H → Pt(CH2)(CH3)2Cp + H2", "what": "Abstraction in the gas: H takes H from C.", "abbreviations": {"Cp": "cyclopentadienyl, C5H5"}, "about": "One reaction of two uncharged molecules in the gas. The first is a precursor for atomic layer or chemical vapour deposition, a fragment of one or the product of its earlier exchanges, and the other a co-reactant, etchant, by-product or radical that it may meet. Such reactions run where doses overlap, and are only analogues of those on a surface. The reaction was listed by rule, so the same pair may react faster in another way, and its molecules may never have been made. Each is taken as a monomer, though some, such as BH3 and many of Al's, dimerise. Formulas show which atoms are joined, and no multiple bonds.", "method": {"program": "PySCF 2.15.1, in Gaussian basis sets with density fitting. Elements beyond Kr have scalar-relativistic core potentials, and lighter ones no relativity.", "search": "The learned potential OrbMol-v2 searched each molecule's shapes, conformers and spins. It sought the path from random guesses with the bonds half made, and by drawing the free molecules together, and followed each saddle down on both sides. Isomers of one complex are taken to interconvert freely.", "structures": "The lowest few forms of each molecule and the lowest path's saddles were relaxed in ωB97X-D3(BJ), in def2-TZVP with def2-SVP on C and H. So were that path's intermediates, and the reactants' complex and the deepest one where the potential binds them by over 34 kJ/mol, in one whole spin. That functional also gave the harmonic vibrations (by finite differences), the dipoles, the Mayer bond orders and the Hirshfeld charges, whose free atoms are spherical, spin-restricted Hartree–Fock ones.", "energies": "Single points on those structures in def2-TZVPD, with no counterpoise correction. ωB97M-V is the main method, and each molecule has the spin that is lowest in it. Open shells are unrestricted, and so is a singlet saddle, pair's complex or molecule with a partly filled d shell, where ωB97X-D3(BJ) finds that lower. Those states were tested for stability only in that functional, from which the others start. The d⁰ molecules of Cr, Ru and Os were tested too, unless a doubt says otherwise, but are taken as open shells only where all four functionals prefer that by 8 kJ/mol or more, since exact exchange favours it. Other singlet molecules are restricted and untested. r²SCAN has no exact exchange, and usually puts barriers too low. Spin–orbit coupling is left out, but for the levels of free O, OH and halogen atoms, which are from separate first-order PBE0 runs in our DFT code.", "thermal_terms": "Ideal gases at 1 bar, of rigid rotors with unscaled harmonic vibrations, each in one conformer. The entropy of modes under about 100 cm⁻¹ is damped by Grimme's formula. All the methods share these terms.", "rates": "Transition-state theory from the free reactants over each saddle, with Eckart's tunnelling. That is in series with their meeting, as hard spheres 5 Å across, and with the products' parting, by detailed balance with such a meeting (or for a single product, with its falling apart at kT/h). They're forward rates, in the limit of high pressure, with any complex in a steady state. An error of 10 kJ/mol changes one eightfold at 300 °C. The shared entropies' error can be tenfold too, and isn't in the spread."}, "known_errors": ["Against measurements on small molecules, ωB97M-V missed three of our five marks. Its reaction enthalpies are off by 7 kJ/mol on average (8%) in 27 cases with no transition metal, which passed, and by 20 (24%) in 14 with one, which missed. Its 16 rates of abstraction are off threefold on average, which passed. Its 12 other rates are off twentyfold, and their changes between like cases by 106%, which missed. The worst are its only two of transition metals: Ti(NMe2)4 with NH3 is ten million times too slow, for no known reason, and Fe(CO)4 with H2, which changes spin, 20,000 times too fast. Its 20 activation energies are off by 7 kJ/mol (42%), which missed. In that order CCSD(T), which lacks that Ti case, is off by 6%, 16%, elevenfold, eightfold and 21%. Four more cases have no calculated rate. Nearly all the rates are of silanes and germanes, and none is of Mo, W, Ru, Rh or Ir, nor of an exchange between centres, a silylation, an addition to an oxo or a transfer of O.", "In 47 random cases with a rate, most of them small, a separate search from other random starts gave one over ten times higher in 1 (2%), by 300,000 times, and over ten times lower in 2.", "DFT refines only the potential's lowest saddle for a stage, unless that fails. "], "molecules": {"Pt(CH3)3Cp": {"spin": "singlet", "reacting_bonds": ["C–H 1.10 Å, order 0.94"], "charges_e": ["Pt +0.49", "C -0.22"], "dipole_D": 1.34, "symmetry_number": 1}, "H": {"spin": "doublet", "dipole_D": 0.0, "symmetry_number": 1}, "Pt(CH2)(CH3)2Cp": {"spin": "doublet", "charges_e": ["Pt +0.50"], "dipole_D": 1.63, "symmetry_number": 1}, "H2": {"spin": "singlet", "reacting_bonds": ["H–H 0.76 Å, order 1.00"], "dipole_D": 0.0, "symmetry_number": 2}}, "reaction_enthalpy_at_298_K_kJ_mol": {"ωB97M-V": -13.4, "PW6B95-D3(BJ)": -17.1, "PBE0-D3(BJ)": -12.5, "r²SCAN-D4": -33.4, "range": "20.9 kJ/mol, 109% of their mean size", "signs": "agree"}, "of_which_zero_point_kJ_mol": -10.5, "reaction_entropy_at_298_K_J_mol_K": 23.2, "ωB97M-V_reaction_free_energy_at_1_bar_kJ_mol": {"100 °C": -22.3, "200 °C": -25.3, "300 °C": -28.5, "400 °C": -31.8}, "paths": [{"whole_spin": "doublet", "tries": 224, "path": "The lowest found. A lower one may exist.", "stages": [{"saddle_between": "the reactants' complex and the products' complex, by descents on the potential, whose saddle is like this one", "imaginary_mode_cm-1": "1453i", "enthalpy_over_the_free_reactants_at_298_K_kJ_mol": {"ωB97M-V": 27.8, "PW6B95-D3(BJ)": 19.5, "PBE0-D3(BJ)": 14.5, "r²SCAN-D4": -2.2, "range": "30.0 kJ/mol, 188% of their mean size", "signs": "differ"}, "of_which_zero_point_kJ_mol": -5.3, "entropy_at_298_K_J_mol_K": -100.6, "parting": ["C–H 1.36 Å, order 0.48"], "forming": ["H–H 0.95 Å, order 0.47"], "charge_on_the_first_reactants_atoms_e": 0.06, "spin_on_them": 0.59, "structure_Å": "Pt 0.00 0.00 0.00; C 0.85 0.88 1.65; H 1.85 1.27 1.44; H 0.91 0.14 2.45; H 0.21 1.72 1.98; C 0.94 1.41 -1.09; H 2.01 1.58 -0.87; H 0.97 0.96 -2.37; H 0.39 2.36 -1.18; C 1.75 -1.05 -0.15; H 1.69 -1.95 0.48; H 2.62 -0.46 0.17; H 1.90 -1.35 -1.20; C -1.56 -1.63 0.51; H -1.33 -2.49 1.13; C -2.09 -0.38 0.95; H -2.29 -0.11 1.99; C -2.27 0.46 -0.18; H -2.67 1.47 -0.17; C -1.87 -0.28 -1.35; H -1.89 0.08 -2.37; C -1.44 -1.56 -0.93; H -1.07 -2.36 -1.57; H 1.00 0.67 -3.28"}], "lowest_complexes_found": [{"what": "the reactants' complex", "enthalpy_over_the_free_reactants_at_298_K_kJ_mol": {"ωB97M-V": 0.5, "PW6B95-D3(BJ)": -0.3, "PBE0-D3(BJ)": -0.4, "r²SCAN-D4": -0.4, "range": "0.9 kJ/mol, of values near zero", "signs": "too near zero to tell"}, "entropy_at_298_K_J_mol_K": -55.4, "parting": ["C–H 1.10 Å, order 0.96"], "forming": ["H–H 3.09 Å, order 0.00"], "charge_on_the_first_reactants_atoms_e": -0.02, "spin_on_them": 0.02}]}], "rates": {"°C": [100, 200, 300, 400], "log10_rate_constant_cm3_per_molecule_and_s": {"ωB97M-V": [-14.9, -14.1, -13.6, -13.2], "PW6B95-D3(BJ)": [-13.8, -13.2, -12.8, -12.5], "PBE0-D3(BJ)": [-13.1, -12.7, -12.4, -12.1], "r²SCAN-D4": [-11.2, -11.1, -11.1, -11.0], "range": [3.7, 3.0, 2.5, 2.2]}, "ωB97M-V_log10_chance_per_collision": [-6.3, -5.5, -5.0, -4.6], "ωB97M-V_limited_at_300_°C_by": "a saddle", "ωB97M-V_tunnelling_factor_at_the_highest_saddle": [4.3, 2.4, 1.8, 1.6]}, "run_times": ["search over shapes, conformers and spins, with the learned potential OrbMol-v2, 3 runs (2 to 23 atoms): 12 to 211 s each on 4 vCPUs (AMD EPYC, Intel Xeon).", "ωB97X-D3(BJ) relaxations and vibrations, and single points in four functionals, in PySCF, 2 runs (22 to 23 atoms): 1,538 to 5,127 s each on 8 vCPUs (AMD EPYC).", "ωB97X-D3(BJ) relaxations and vibrations, and single points in four functionals, in PySCF, 2 runs (1 to 2 atoms): 3 to 8 s each on 4 vCPUs (AMD EPYC).", "search for a reaction's path, with the learned potential OrbMol-v2, 2 runs (24 atoms): 713 to 1,086 s each on 16 vCPUs (AMD EPYC).", "ωB97X-D3(BJ) saddle search and vibrations, and single points in four functionals, in PySCF (24 atoms): 2,234 s on 8 vCPUs (AMD EPYC).", "ωB97X-D3(BJ) relaxation of a complex, its vibrations, and single points in four functionals, in PySCF (24 atoms): 3,295 s on 8 vCPUs (Intel Xeon)."]}